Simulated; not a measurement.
{"material": "Pmc2₁ ScAlN₂(110) [wurtzite (10-10)] on R-3m RbLaO₂(0001)", "family": "junctions of semiconductors and insulators", "design": {"substrate": "RbLaO2", "film": "ScAlN2", "fit": 1}, "method": "One abrupt interface between two stoichiometric slabs in vacuum, at 0 K, with the film strained to the substrate. Indices are on the axes of each space group's standard setting. Each crystal was relaxed beforehand in r²SCAN+rVV10 in VASP. The learned potential PET-MAD ranked its faces and endings, and with D3 chose the arrangement, and but for magnetic metals and some other magnets set the film's thinning and inner displacements and each slab's far face, which DFT holds as they are. r²SCAN+rVV10 in our DFT code (PAW, 480 eV, dipole correction) relaxed up to 6 Å on each side of the interface, and the same atoms of each slab alone, for up to three pairs of endings. The values are those of the pair with the highest work of separation less the cost of its two cuts, which is the potential's less what the bare slabs gain in DFT. Band edges are those of the unstrained bulk crystals in HSE06, plus any spin–orbit shift from r²SCAN in VASP, lined up by the atoms' potentials in each slab's middle, and followed to the interface along any field there.", "check_against_measurements": {"summary": "The valence offsets were compared with published measurements on 103 pairs, whatever face was measured, and the conduction offsets on 40, many of them derived from measured gaps. They were 0.91 and 0.93 eV off (root mean square). Half of the valence offsets were within 0.38 eV, but 19 missed by over 1 eV, and the worst by 3.9 eV. Sorted afterwards, those with a face that is said to be made neutral by a partly filled plane, or with a warning of a field, did no better than predicting no change, and those with a gap of over 6 eV were about 1.2 eV off. The work and the dipole are unchecked. About a fifth of the library was added after this comparison: most of its magnets, ordered alloys and semimetals, every crystal of over 24 atoms, and those with Pr, Nd or a noble gas.", "properties": {"valence offset": {"bar": "missed, with a mean error in a change of 0.92 eV, against a bar of 0.35 and 1.76 for predicting no change", "least_change_taken_as_resolved": "0.95 eV"}, "conduction offset": {"bar": "missed, with a mean error in a change of 0.70 eV, against a bar of 0.35 and 1.42 for predicting no change", "least_change_taken_as_resolved": "0.95 eV"}}}, "known_limit": "Our DFT code often warns that a k-mesh, which is shifted off Γ, lacks the crystal's symmetry. For 107 bulk crystals with that warning, the HSE06 gaps were within 0.1 eV of VASP's. Its effect on the slabs is untested.", "warnings": ["ScAlN₂ is a small ordered cell, which stands for a crystal whose mixed atoms are usually disordered. Its gap and band edges may differ from a random one's by a few tenths of an eV.", "Nothing tests how far the two crystals would react in time, or whether this interface could be grown. Other faces, endings or oxygen contents can give very different values."], "caution": "Some of these results are doubtful; see the notes after them.", "substrate": {"formula": "RbLaO2", "space_group": "R-3m", "lattice_lengths_A": [3.722, 3.722, 19.47], "face": "(0001)", "cells_in_the_ending": 2, "outer_planes_before_relaxing": "Rb, O₂ at 2.1 Å", "on_the_relaxed_bare_face": "each element's outermost atom lies at a depth of 0.0 Å for Rb, 1.7 Å for O and 2.8 Å for La", "hse06_gap_eV": 4.75, "r2scan_rvv10_gap_without_spin_orbit_coupling_eV": 3.78, "spin_orbit_coupling_included": true, "bare_ionisation_energy_eV": 2.48, "bare_electron_affinity_eV": -2.27}, "film": {"formula": "ScAlN2", "space_group": "Pmc2_1", "lattice_lengths_A": [3.322, 5.916, 4.934], "face": "(110)", "cells_in_the_ending": 1, "outer_planes_before_relaxing": "ScAlN₂, ScAlN₂ at 1.0 Å, ScAlN₂ at 3.0 Å", "on_the_relaxed_bare_face": "each element's outermost atom lies at a depth of 0.0 Å for Sc, 0.2 Å for N and 0.6 Å for Al", "note": "The lattice lengths are the unstrained crystal's, and the bare levels the strained film's.", "hse06_gap_eV": 4.21, "r2scan_rvv10_gap_without_spin_orbit_coupling_eV": 3.37, "spin_orbit_coupling_included": false, "bare_ionisation_energy_eV": 5.15, "bare_electron_affinity_eV": 0.94}, "fit": "3 cells of ScAlN₂(110) on 8 of RbLaO₂(0001), with [1-10] along [1-100], in 96.0 Å² and 264 atoms; the film is strained by +0.6% and −5.0% in the plane and +2.6% along its normal", "values": {"valence_offset_eV": -2.16, "conduction_offset_eV": -2.7, "work_of_separation_J_per_m2": 0.36, "shortest_distance_across_A": 2.91, "interface_dipole_eV": 0.51, "alignment": "staggered (type II), with the lower conduction edge in ScAlN₂ and the higher valence edge in RbLaO₂"}, "standard_errors": {}, "definitions": {"valence_offset_eV": "The film's valence edge less the substrate's.", "conduction_offset_eV": "The film's conduction edge less the substrate's.", "work_of_separation_J_per_m2": "The energy to part the interface into two relaxed slabs, with the film still strained.", "shortest_distance_across_A": "The shortest distance between an atom of the substrate and one of the film.", "interface_dipole_eV": "How far joining raises the film's levels against the substrate's, from where a common vacuum level puts them."}, "search": ["the learned potential PET-MAD, with D3's dispersion, relaxed 32 placings, and has a work of separation of 0.60 J/m² for this one", "RbLaO₂(0001) is made neutral by a partly filled outer plane, and ends, before relaxing and in 2 cells of its face, in Rb, O₂ at 2.1 Å", "ScAlN₂ ends, before relaxing and in one cell of its face, in ScAlN₂, ScAlN₂ at 1.0 Å, ScAlN₂ at 3.0 Å", "ScAlN₂'s indices are on its ordered cell's axes, and its (110) is the (10-10) face of its parent wurtzite"], "other_endings": [], "bonding": "shortest distance across 2.91 Å (N–Rb, the film's atom first); contacts within 1.17 times their covalent radii and 0.7 Å of both atoms' shortest: N–Rb 3.1 per nm² at 2.91–3.20 Å, Al–Rb 4.2 per nm² at 3.36–3.93 Å, Sc–Rb 2.1 per nm² at 3.53–3.59 Å", "structure": {"cell_A": [[-5.584, -3.224, 0.0], [7.445, -12.895, 0.0], [0.0, 0.0, 53.76]], "symbols": "Rb O O La La O O Rb Rb O O La La O O Rb Rb O O La La O O Rb Rb O O La La O O Rb Rb O O La La O O Rb Rb O O La La O O Rb Rb O O La La O O Rb Rb O O La La O O Rb Rb O O La La O O Rb Rb O O La La O O Rb Rb O O La La O O Rb Rb O O La La O O Rb N Sc Al N N Al Sc N N Sc Al N N Al Sc N N Sc Al N N Al Sc N N Sc Al N N Al Sc N N Sc Al N N Al Sc N N Sc Al N N Al Sc N N Sc Al N N Al Sc N N Sc Al N N Al Sc N N Sc Al N N Al Sc N N Sc Al N N Al Sc N N Sc Al N N Al Sc N N Sc Al N N Al Sc N N Sc Al N N Al Sc N N Sc Al N N Al Sc N N Sc Al N N Al Sc N N Sc Al N N Al Sc N N Sc Al N N Al Sc N N Sc Al N N Al Sc N N Sc Al N N Al Sc N N Sc Al N N Al Sc N N Sc Al N N Al Sc N", "substrate_atoms": 96, "positions_from_the_learned_potential_A": [[1.67, -9.78, 6.62], [0.05, -10.71, 8.58], [1.74, -7.59, 8.39], [3.72, -8.59, 9.52], [-0.02, -8.6, 9.75], [1.9, -9.65, 10.89], [3.66, -6.49, 10.81], [1.86, -7.52, 12.86], [-0.0, -10.75, 12.86], [0.0, -8.6, 14.92], [3.72, -8.6, 14.92], [-1.86, -9.67, 16.11], [1.86, -9.67, 16.11], [1.86, -7.52, 17.3], [-0.0, -10.75, 17.3], [3.72, -8.6, 19.35], [-0.0, -8.6, 19.35], [1.84, -9.7, 21.25], [-1.8, -9.64, 21.3], [-0.0, -10.74, 22.66], [1.88, -7.51, 22.37], [3.65, -8.6, 23.55], [0.12, -8.52, 23.69], [2.05, -9.32, 25.58], [-0.2, -6.56, 6.62], [-1.81, -7.49, 8.58], [-0.12, -4.36, 8.39], [1.86, -5.37, 9.52], [-1.88, -5.38, 9.75], [0.04, -6.42, 10.89], [1.79, -3.26, 10.81], [0.0, -4.3, 12.86], [-1.86, -7.52, 12.86], [-1.86, -5.37, 14.92], [1.86, -5.37, 14.92], [-3.72, -6.45, 16.11], [-0.0, -6.45, 16.11], [-0.0, -4.3, 17.3], [-1.86, -7.52, 17.3], [1.86, -5.37, 19.35], [-1.86, -5.37, 19.35], [-0.04, -6.45, 21.23], [-3.68, -6.41, 21.33], [-1.87, -7.53, 22.63], [0.01, -4.29, 22.43], [1.82, -5.42, 23.54], [-1.76, -5.37, 23.74], [0.22, -6.43, 25.49], [-2.06, -3.34, 6.62], [-3.67, -4.27, 8.58], [5.47, -14.04, 8.39], [-0.0, -2.15, 9.52], [3.7, -15.05, 9.75], [-1.82, -3.2, 10.89], [-0.07, -0.04, 10.81], [-1.86, -1.07, 12.86], [-3.72, -4.3, 12.86], [-3.72, -2.15, 14.92], [0.0, -2.15, 14.92], [-5.58, -3.22, 16.11], [-1.86, -3.22, 16.11], [-1.86, -1.07, 17.3], [-3.72, -4.3, 17.3], [0.0, -2.15, 19.35], [-3.72, -2.15, 19.35], [-1.91, -3.23, 21.29], [1.9, -16.08, 21.39], [-3.74, -4.3, 22.67], [5.58, -13.96, 22.51], [-0.04, -2.19, 23.57], [-3.66, -2.11, 23.82], [-1.66, -3.24, 25.57], [3.53, -13.01, 6.62], [1.91, -13.94, 8.58], [3.61, -10.81, 8.39], [5.58, -11.82, 9.52], [1.84, -11.83, 9.75], [3.76, -12.87, 10.89], [5.52, -9.71, 10.81], [3.72, -10.75, 12.86], [1.86, -13.97, 12.86], [1.86, -11.82, 14.92], [5.58, -11.82, 14.92], [-0.0, -12.89, 16.11], [3.72, -12.89, 16.11], [3.72, -10.75, 17.3], [1.86, -13.97, 17.3], [5.58, -11.82, 19.35], [1.86, -11.82, 19.35], [3.68, -12.92, 21.31], [0.06, -12.87, 21.37], [1.84, -13.97, 22.7], [3.73, -10.74, 22.48], [5.53, -11.84, 23.61], [1.92, -11.71, 23.8], [3.8, -12.72, 25.65], [-1.55, -6.26, 47.01], [-2.5, -4.52, 47.14], [0.38, -3.04, 46.54], [1.31, -4.49, 46.93], [-4.23, -4.82, 46.13], [-5.13, -3.15, 46.1], [0.14, -5.8, 45.97], [-1.29, -3.4, 45.84], [-2.78, -7.09, 44.15], [-3.78, -5.19, 44.11], [-0.97, -3.69, 43.94], [0.06, -5.25, 43.94], [0.07, -2.37, 43.16], [-0.8, -0.7, 43.09], [-1.13, -6.53, 42.94], [-2.5, -4.09, 42.89], [1.54, -4.61, 41.19], [0.5, -2.74, 41.16], [-2.23, -4.41, 41.02], [-1.22, -5.99, 40.97], [-1.22, -3.11, 40.17], [-2.08, -1.45, 40.11], [-2.41, -7.28, 39.98], [-3.78, -4.84, 39.94], [0.2, -5.39, 38.22], [-0.84, -3.51, 38.19], [-3.57, -5.18, 38.05], [-2.56, -6.76, 38.0], [-2.56, -3.88, 37.2], [-3.42, -2.22, 37.14], [1.84, -4.83, 37.01], [0.46, -2.39, 36.97], [-1.14, -6.16, 35.25], [-2.18, -4.28, 35.22], [0.68, -2.73, 35.08], [1.69, -4.31, 35.02], [-3.9, -4.66, 34.23], [-4.75, -3.0, 34.17], [0.5, -5.6, 34.03], [-0.88, -3.16, 34.0], [-2.42, -6.9, 32.3], [-3.46, -5.02, 32.27], [-0.61, -3.47, 32.11], [0.4, -5.06, 32.02], [0.41, -2.18, 31.25], [-0.42, -0.51, 31.29], [-0.83, -6.36, 31.09], [-2.16, -3.86, 31.04], [1.98, -4.37, 29.37], [0.89, -2.52, 29.24], [-1.9, -4.16, 29.13], [-0.9, -5.77, 29.05], [-0.85, -2.89, 28.28], [-1.63, -1.37, 28.76], [-2.07, -7.1, 28.07], [-3.45, -4.52, 28.15], [0.93, -10.56, 47.01], [-0.02, -8.82, 47.14], [2.86, -7.34, 46.54], [3.8, -8.79, 46.93], [-1.75, -9.11, 46.13], [-2.65, -7.45, 46.1], [2.62, -10.1, 45.97], [1.2, -7.7, 45.84], [-0.3, -11.39, 44.15], [-1.3, -9.49, 44.11], [1.52, -7.99, 43.94], [2.54, -9.54, 43.94], [2.55, -6.67, 43.16], [1.68, -5.0, 43.09], [1.35, -10.83, 42.94], [-0.02, -8.38, 42.89], [4.02, -8.91, 41.19], [2.98, -7.04, 41.16], [0.25, -8.71, 41.02], [1.26, -10.29, 40.97], [1.26, -7.41, 40.17], [0.4, -5.75, 40.11], [0.07, -11.58, 39.98], [-1.3, -9.14, 39.94], [2.68, -9.69, 38.22], [1.64, -7.81, 38.19], [-1.09, -9.48, 38.05], [-0.08, -11.06, 38.0], [-0.08, -8.18, 37.2], [-0.93, -6.52, 37.14], [4.32, -9.13, 37.01], [2.94, -6.69, 36.97], [1.35, -10.46, 35.25], [0.3, -8.58, 35.22], [3.16, -7.03, 35.08], [4.17, -8.61, 35.02], [-1.42, -8.95, 34.23], [-2.27, -7.3, 34.17], [2.98, -9.9, 34.03], [1.61, -7.46, 34.0], [0.06, -11.19, 32.3], [-0.99, -9.3, 32.26], [1.87, -7.76, 32.1], [2.88, -9.35, 32.01], [2.9, -6.48, 31.22], [2.07, -4.82, 31.28], [1.63, -10.63, 31.08], [0.33, -8.17, 31.02], [4.48, -8.67, 29.36], [3.38, -6.82, 29.2], [0.57, -8.45, 29.08], [1.58, -10.06, 29.01], [1.62, -7.17, 28.21], [0.86, -5.66, 28.76], [0.47, -11.47, 28.05], [-0.99, -8.78, 28.12], [3.41, -14.86, 47.01], [2.47, -13.12, 47.14], [5.34, -11.64, 46.54], [6.28, -13.09, 46.93], [0.73, -13.41, 46.13], [-0.16, -11.75, 46.1], [-2.34, -1.5, 45.97], [3.68, -11.99, 45.84], [2.18, -15.69, 44.15], [1.18, -13.79, 44.11], [4.0, -12.29, 43.94], [5.02, -13.84, 43.94], [5.03, -10.97, 43.16], [4.16, -9.3, 43.09], [-3.62, -2.24, 42.94], [2.46, -12.68, 42.89], [6.5, -13.21, 41.19], [5.46, -11.33, 41.16], [2.73, -13.01, 41.02], [3.74, -14.58, 40.97], [3.74, -11.71, 40.17], [2.89, -10.05, 40.11], [-4.89, -2.98, 39.98], [1.18, -13.44, 39.94], [5.17, -13.98, 38.22], [4.12, -12.11, 38.19], [1.4, -13.78, 38.05], [2.41, -15.36, 38.0], [2.4, -12.48, 37.2], [1.55, -10.82, 37.14], [-0.65, -0.53, 37.01], [5.43, -10.99, 36.97], [3.83, -14.76, 35.25], [2.78, -12.88, 35.22], [5.64, -11.33, 35.08], [6.65, -12.91, 35.02], [1.06, -13.25, 34.23], [0.21, -11.59, 34.17], [-1.98, -1.31, 34.03], [4.09, -11.76, 34.0], [2.54, -15.48, 32.3], [1.5, -13.6, 32.26], [4.35, -12.05, 32.11], [5.35, -13.65, 32.02], [5.38, -10.77, 31.24], [4.55, -9.1, 31.28], [-3.31, -2.06, 31.1], [2.8, -12.44, 31.03], [6.95, -12.98, 29.37], [5.85, -11.14, 29.24], [3.07, -12.76, 29.13], [4.06, -14.36, 29.04], [4.1, -11.48, 28.26], [3.35, -9.97, 28.77], [-4.53, -2.83, 28.06], [1.53, -13.15, 28.15]], "relaxed_positions_A": [[1.67, -9.78, 6.62], [0.05, -10.71, 8.58], [1.74, -7.59, 8.39], [3.72, -8.59, 9.52], [-0.02, -8.6, 9.75], [1.9, -9.65, 10.89], [3.66, -6.49, 10.81], [1.86, -7.52, 12.86], [0.0, -10.75, 12.86], [0.0, -8.6, 14.92], [3.72, -8.6, 14.92], [-1.86, -9.67, 16.11], [1.86, -9.67, 16.11], [1.86, -7.52, 17.3], [0.0, -10.75, 17.3], [3.72, -8.6, 19.35], [0.0, -8.6, 19.35], [1.84, -9.71, 21.34], [-1.78, -9.63, 21.4], [0.0, -10.74, 22.71], [1.89, -7.51, 22.4], [3.66, -8.6, 23.66], [0.14, -8.51, 23.79], [2.04, -9.36, 25.53], [-0.2, -6.56, 6.62], [-1.81, -7.49, 8.58], [-0.12, -4.36, 8.39], [1.86, -5.37, 9.52], [-1.88, -5.38, 9.75], [0.04, -6.42, 10.89], [1.79, -3.26, 10.81], [0.0, -4.3, 12.86], [-1.86, -7.52, 12.86], [-1.86, -5.37, 14.92], [1.86, -5.37, 14.92], [-3.72, -6.45, 16.11], [0.0, -6.45, 16.11], [0.0, -4.3, 17.3], [-1.86, -7.52, 17.3], [1.86, -5.37, 19.35], [-1.86, -5.37, 19.35], [-0.03, -6.46, 21.32], [-3.66, -6.4, 21.43], [-1.86, -7.52, 22.68], [0.01, -4.28, 22.45], [1.82, -5.41, 23.63], [-1.72, -5.37, 23.84], [0.29, -6.39, 25.47], [-2.06, -3.34, 6.62], [-3.67, -4.27, 8.58], [5.47, -14.04, 8.39], [-0.0, -2.15, 9.52], [3.7, -15.05, 9.75], [-1.82, -3.2, 10.89], [-0.07, -0.04, 10.81], [-1.86, -1.07, 12.86], [-3.72, -4.3, 12.86], [-3.72, -2.15, 14.92], [0.0, -2.15, 14.92], [-5.58, -3.22, 16.11], [-1.86, -3.22, 16.11], [-1.86, -1.07, 17.3], [-3.72, -4.3, 17.3], [0.0, -2.15, 19.35], [-3.72, -2.15, 19.35], [-1.93, -3.24, 21.39], [1.91, -16.07, 21.5], [-3.74, -4.31, 22.74], [5.59, -13.96, 22.54], [-0.05, -2.2, 23.64], [-3.64, -2.11, 23.97], [-1.63, -3.26, 25.54], [3.53, -13.01, 6.62], [1.91, -13.94, 8.58], [3.61, -10.81, 8.39], [5.58, -11.82, 9.52], [1.84, -11.83, 9.75], [3.76, -12.87, 10.89], [5.52, -9.71, 10.81], [3.72, -10.75, 12.86], [1.86, -13.97, 12.86], [1.86, -11.82, 14.92], [5.58, -11.82, 14.92], [0.0, -12.89, 16.11], [3.72, -12.89, 16.11], [3.72, -10.75, 17.3], [1.86, -13.97, 17.3], [5.58, -11.82, 19.35], [1.86, -11.82, 19.35], [3.67, -12.93, 21.41], [0.07, -12.87, 21.47], [1.84, -13.97, 22.77], [3.74, -10.73, 22.5], [5.52, -11.84, 23.69], [1.93, -11.68, 23.92], [3.83, -12.7, 25.61], [-1.58, -6.29, 47.0], [-2.53, -4.55, 47.13], [0.35, -3.07, 46.54], [1.28, -4.52, 46.93], [-4.26, -4.85, 46.12], [-5.16, -3.18, 46.09], [0.11, -5.83, 45.96], [-1.32, -3.43, 45.84], [-2.81, -7.12, 44.14], [-3.81, -5.22, 44.1], [-1.0, -3.72, 43.93], [0.03, -5.28, 43.94], [0.04, -2.4, 43.15], [-0.83, -0.73, 43.08], [-1.17, -6.57, 42.94], [-2.54, -4.12, 42.88], [1.51, -4.65, 41.18], [0.47, -2.77, 41.15], [-2.26, -4.44, 41.01], [-1.25, -6.02, 40.96], [-1.26, -3.14, 40.16], [-2.11, -1.48, 40.1], [-2.44, -7.31, 39.97], [-3.81, -4.87, 39.94], [0.17, -5.42, 38.21], [-0.87, -3.54, 38.18], [-3.6, -5.22, 38.04], [-2.59, -6.79, 37.99], [-2.59, -3.91, 37.19], [-3.45, -2.26, 37.13], [1.8, -4.86, 37.0], [0.43, -2.42, 36.97], [-1.17, -6.19, 35.24], [-2.21, -4.31, 35.21], [0.65, -2.76, 35.07], [1.66, -4.34, 35.02], [-3.93, -4.69, 34.22], [-4.79, -3.03, 34.16], [0.47, -5.64, 34.03], [-0.91, -3.19, 34.0], [-2.42, -6.91, 32.3], [-3.46, -5.02, 32.25], [-0.62, -3.49, 32.09], [0.39, -5.09, 32.02], [0.41, -2.19, 31.27], [-0.43, -0.53, 31.26], [-0.84, -6.37, 31.04], [-2.17, -3.88, 31.04], [1.98, -4.36, 29.36], [0.9, -2.49, 29.24], [-1.89, -4.16, 29.11], [-0.92, -5.77, 29.02], [-0.83, -2.87, 28.32], [-1.63, -1.34, 28.68], [-2.07, -7.13, 27.99], [-3.46, -4.47, 28.18], [0.9, -10.59, 47.0], [-0.05, -8.85, 47.13], [2.83, -7.37, 46.54], [3.76, -8.82, 46.93], [-1.78, -9.15, 46.12], [-2.68, -7.48, 46.09], [2.59, -10.13, 45.96], [1.16, -7.73, 45.84], [-0.33, -11.42, 44.14], [-1.33, -9.52, 44.1], [1.48, -8.02, 43.93], [2.51, -9.57, 43.94], [2.52, -6.7, 43.15], [1.65, -5.03, 43.08], [1.32, -10.86, 42.94], [-0.05, -8.42, 42.88], [3.99, -8.94, 41.18], [2.95, -7.07, 41.15], [0.22, -8.74, 41.01], [1.23, -10.32, 40.96], [1.23, -7.44, 40.16], [0.37, -5.78, 40.1], [0.04, -11.61, 39.97], [-1.33, -9.17, 39.94], [2.65, -9.72, 38.21], [1.61, -7.84, 38.18], [-1.12, -9.51, 38.04], [-0.11, -11.09, 37.99], [-0.11, -8.21, 37.19], [-0.97, -6.55, 37.13], [4.29, -9.16, 37.0], [2.91, -6.72, 36.97], [1.31, -10.49, 35.24], [0.27, -8.61, 35.21], [3.13, -7.06, 35.07], [4.14, -8.64, 35.02], [-1.45, -8.98, 34.22], [-2.3, -7.33, 34.16], [2.95, -9.93, 34.03], [1.57, -7.49, 34.0], [0.06, -11.2, 32.3], [-0.98, -9.31, 32.24], [1.86, -7.79, 32.09], [2.87, -9.38, 32.02], [2.9, -6.49, 31.25], [2.06, -4.83, 31.26], [1.63, -10.66, 31.03], [0.32, -8.18, 31.02], [4.47, -8.67, 29.34], [3.37, -6.8, 29.22], [0.59, -8.46, 29.07], [1.57, -10.07, 29.0], [1.64, -7.16, 28.26], [0.84, -5.64, 28.69], [0.45, -11.46, 27.97], [-1.0, -8.76, 28.18], [3.38, -14.89, 47.0], [2.43, -13.15, 47.13], [5.31, -11.67, 46.54], [6.25, -13.12, 46.93], [0.7, -13.44, 46.12], [-0.2, -11.78, 46.09], [-2.37, -1.53, 45.96], [3.65, -12.02, 45.84], [2.15, -15.72, 44.14], [1.15, -13.82, 44.1], [3.96, -12.32, 43.93], [4.99, -13.87, 43.94], [5.0, -11.0, 43.15], [4.13, -9.33, 43.08], [-3.65, -2.27, 42.94], [2.43, -12.71, 42.88], [6.47, -13.24, 41.18], [5.43, -11.36, 41.15], [2.7, -13.04, 41.01], [3.71, -14.61, 40.96], [3.71, -11.74, 40.16], [2.85, -10.08, 40.1], [-4.92, -3.01, 39.97], [1.15, -13.47, 39.94], [5.13, -14.02, 38.21], [4.09, -12.14, 38.18], [1.36, -13.81, 38.04], [2.37, -15.39, 37.99], [2.37, -12.51, 37.19], [1.52, -10.85, 37.13], [-0.68, -0.56, 37.0], [5.39, -11.02, 36.97], [3.8, -14.79, 35.24], [2.75, -12.91, 35.21], [5.61, -11.36, 35.07], [6.62, -12.94, 35.02], [1.03, -13.28, 34.22], [0.18, -11.62, 34.16], [-2.02, -1.34, 34.03], [4.06, -11.79, 34.0], [2.54, -15.5, 32.3], [1.5, -13.61, 32.25], [4.34, -12.08, 32.09], [5.35, -13.68, 32.02], [5.38, -10.79, 31.26], [4.54, -9.12, 31.25], [-3.33, -2.07, 31.04], [2.8, -12.47, 31.03], [6.96, -12.96, 29.35], [5.86, -11.11, 29.24], [3.08, -12.76, 29.11], [4.05, -14.37, 29.01], [4.12, -11.48, 28.3], [3.33, -9.94, 28.68], [-4.52, -2.83, 27.96], [1.51, -13.09, 28.19]], "largest_force_eV_per_A": 0.057}, "notes_on_the_results": {"warnings": ["Alone, the slab of RbLaO₂ has states deep in its gap, as a face that isn't fully reconstructed does. Its bare levels, the dipole and the work may therefore be far from a real surface's, and so may the line-up where the crystals hardly bond."]}, "run_times": ["structure search with the learned potential PET-MAD and D3 (264 atoms): 566 s on 16 vCPUs (AMD EPYC).", "r²SCAN+rVV10 potentials and edges of a bulk crystal in our DFT code, 2 runs (4 to 8 atoms): 4 to 8 s each on 16 vCPUs (AMD EPYC).", "HSE06 band edges of a bulk crystal in our DFT code, 2 runs (4 to 8 atoms): 5 to 8 s each on 16 vCPUs (AMD EPYC).", "r²SCAN+rVV10 relaxation of a slab in our DFT code, 3 runs (96 to 264 atoms): 204 to 2,298 s each on 16 vCPUs (AMD EPYC).", "r²SCAN+rVV10 single point of a slab in our DFT code, 3 runs (96 to 264 atoms): 37 to 477 s each on 16 vCPUs (AMD EPYC)."]}